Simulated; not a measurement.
{"property": "local vibrational modes of a defect", "host": "wurtzite AlN", "formula": "AlN", "defect": "B on a site of Al paired with an interstitial N", "symbol": "B_Al–N_i", "charge": "+3", "space_group_of_the_host": "P6_3mc", "series": ["Local modes of an interstitial N paired with another defect, in wurtzite AlN", "Local modes of B_Al–N_i in wurtzite AlN, by charge", "Local modes of B_Al–N_i(+3) across hosts"], "method": "Every value is calculated by DFT, and not measured, in the plane-wave PAW program VASP 6.6.1, and is in the meta-GGA r²SCAN unless it's under another method's name. The cell has 72 sites, on the lattice of r²SCAN in our DFT code, with one mean-value k-point, a cutoff of 500 eV and the PAW files Al, B_GW and N_GW_new. Its charge has a uniform background, and its forces no correction for that. Each run began with a rough one in PBEsol, from neutral atoms, whose mismatch in charge can set off a BRMIX warning there. The form and spin that it starts from were the lowest at this charge in HSE06, in a search of many sites, shapes and spins in our DFT code, on an earlier build, in which this charge is stable for some Fermi levels. That leaves out states whose carrier spreads into the host's bands. Such a search misses a lower form in about 4% of cases. r²SCAN relaxed that start, and moved each light atom (N#1 and B#2) by ±0.02 Å along three axes. The other force constants began as the perfect supercell's in r²SCAN, with guessed springs for new bonds. Those that a local mode needs were then calculated, by further moves along it, until at least 95% of it lay along calculated moves. That analysis is by our own code. To compare methods, the screened hybrid HSE06 and the GGAs PBEsol and RPBE were each set to relax the defect in that cell, and to move it there along the highest of those modes, up to three (only the highest of a degenerate set), allowing for a small change in their shape. All keep that one lattice. Each method's own would change its values. There is no dispersion term, spin–orbit coupling, temperature or zero-point expansion of the lattice.", "lab_check": "For modes of heavier atoms, r²SCAN passed a check against 45 measured lines in semiconductors, with none in an oxide. It found no mode for one. Its harmonic values of the rest were 2.0% off on average and 9% at worst, and its changes between defects in one host were 8% off, with the right sign in 269 of the 270 that were over 3%. HSE06 was about 2% off, and PBEsol and RPBE 3 to 4% too low. Over both H and heavier atoms, 45 isotope shifts were 4.6% off. Most of the measured lines were read in abstracts, reviews and tables, and no mode in a gap of the host's bands was among them.", "known_error": "In 95 defects in oxides, nitrides and other crystals with wide gaps, a cell of about twice this size changed local modes by 0.5% on average and 2.6% at most, but for one that relaxed otherwise. A 2×2×2 k-mesh changed those of about 120 defects by 0.2% on average and 3% at most. Harder PAW files at 950 eV changed 115 defects' modes by 0.5% on average and 7% at most. Moving every atom changed three defects' by at most 0.2%. A mode near a band's edge can count as local in one cell and not in another, and one can be missed if it's weakly localised, above all in a gap, or if it lies mostly on a displaced neighbour. Under 1,000 cm⁻¹ HSE06's values, which come from its forces, are now and then rough. ", "definitions": "A local mode here lies outside the perfect crystal's phonon bands (over 1% above their top, or in a gap and 2.5% clear of them), and has at least 30% of its kinetic energy on the light atoms and their neighbours. The defect's other atoms may have modes of their own, which are given apart, and only where they were calculated and lie over 2% above the bands. The point group is that of the atoms within about 3 Å of the defect, to 0.05 Å. Modes that it makes degenerate are given as one, at their mean, since the cell's shape and its k-points can split them, and can lower the point group too. Wavenumbers are harmonic unless they're called anharmonic, and are for each element's commonest isotope. Whether a mode shows in infrared absorption or Raman scattering isn't calculated. A light atom's force constants and own wavenumbers are with every other atom held, along its three principal axes, and aren't lines of a spectrum. Its quartiles are those of the wavenumbers among which its kinetic energy along that axis is shared once all atoms move. Inside the host's bands these are rough, since they rest mostly on the perfect crystal's force constants, and are no sharp lines. A small v is a vacancy.", "notes": ["In the search this charge was not stable in r²SCAN, so it may not occur in equilibrium.", "In the search r²SCAN preferred a somewhat different structure, so in r²SCAN this one may be metastable."], "structure_in_r²SCAN": {"shape": "One N lies 0.73 Å from a 4-fold site of Al, with 2 N at 1.30 to 1.35 Å and 1 B at 1.48 Å. One B lies 0.75 Å from a 4-fold site of Al, with 3 N at 1.45 to 1.48 Å. Those two atoms are 1.48 Å apart.", "point_group": "Cs", "atoms_Å": {"N#1": "0.000 0.000 0.000", "B#2": "1.062 -0.612 -0.822", "N#3": "0.177 -0.109 1.279", "N#4": "-1.000 0.580 -0.705", "N#5": "0.704 -2.002 -1.045", "N#6": "2.090 0.390 -1.041", "Al#7": "2.183 -3.037 -0.393", "Al#8": "3.725 -0.379 -0.396"}, "largest_force_left_eV/Å": 0.005}, "electrons_in_r²SCAN": {"net_spin_μB": 0, "least_gap_within_one_spin_at_the_k_point_eV": 1.74, "energies_of_other_net_spins_above_it_unrelaxed_eV": {"2 μB": 1.62}}, "top_of_the_host's_phonon_bands_in_r²SCAN": "898 cm⁻¹, from the force constants of a perfect cell of 160 sites. Those lack the long-range field of the longest longitudinal optical waves, which may lie higher, or in a gap. Without that field a gap among the optical bands can also close, and a mode in it then isn't listed.", "local_modes": [{"r²SCAN_wavenumber_cm⁻¹": 1366, "degeneracy": 1, "lies": "52% above the host's phonon bands", "motion": "It's shared by N#1 and B#2.", "shares_of_its_kinetic_energy": {"N#1": 0.61, "N#3": 0.23, "B#2": 0.13, "N#4": 0.03}, "moves_for_a_longest_of_1": {"N#1": "-0.49 0.28 0.83", "B#2": "0.38 -0.22 -0.27", "N#3": "0.11 -0.06 -0.59", "N#4": "0.18 -0.10 -0.05"}, "changes_of_bonds_with_those_moves": {"N#1–N#3": -1.29, "N#1–N#4": -0.21, "N#1–B#2": 1.44, "B#2–N#5": -0.18, "B#2–N#6": -0.19}, "direction_of_N#1's_move": "34° from the c axis", "isotopes_in_r²SCAN": [{"change": "¹⁵N in place of ¹⁴N at N#1", "wavenumber_cm⁻¹": 1338, "shift_cm⁻¹": -28.0}, {"change": "¹⁰B in place of ¹¹B at B#2", "wavenumber_cm⁻¹": 1376, "shift_cm⁻¹": 9.6}, {"change": "¹⁵N in place of ¹⁴N at N#3", "wavenumber_cm⁻¹": 1357, "shift_cm⁻¹": -9.8}], "by_method_cm⁻¹": {"r²SCAN": 1366, "HSE06": 1463, "PBEsol": 1347, "RPBE": 1328}, "methods'_range_as_%_of_their_mean": 9.8}, {"r²SCAN_wavenumber_cm⁻¹": 1193, "degeneracy": 1, "lies": "33% above the host's phonon bands", "shares_of_its_kinetic_energy": {"B#2": 0.66, "N#5": 0.16, "N#6": 0.16}, "moves_for_a_longest_of_1": {"B#2": "0.49 0.87 0.01", "N#5": "-0.10 -0.42 -0.06", "N#6": "-0.31 -0.30 0.06"}, "changes_of_bonds_with_those_moves": {"B#2–N#5": 1.4, "B#2–N#6": -1.38}, "direction_of_B#2's_move": "89° from the c axis", "isotopes_in_r²SCAN": [{"change": "¹⁰B in place of ¹¹B at B#2", "wavenumber_cm⁻¹": 1232, "shift_cm⁻¹": 38.6}], "by_method_cm⁻¹": {"r²SCAN": 1193, "HSE06": 1224, "PBEsol": 1200, "RPBE": 1194}, "methods'_range_as_%_of_their_mean": 2.5}, {"r²SCAN_wavenumber_cm⁻¹": 1190, "degeneracy": 1, "lies": "32% above the host's phonon bands", "motion": "It's shared by N#1 and B#2.", "shares_of_its_kinetic_energy": {"N#1": 0.53, "N#3": 0.19, "B#2": 0.15, "N#4": 0.09}, "moves_for_a_longest_of_1": {"N#1": "0.72 -0.42 0.55", "B#2": "-0.43 0.21 0.35", "N#3": "-0.08 0.06 -0.58", "N#4": "-0.33 0.19 -0.15", "N#5": "0.03 -0.08 -0.04", "N#6": "0.10 0.03 -0.04"}, "changes_of_bonds_with_those_moves": {"N#1–N#3": -1.26, "N#1–N#4": 1.41, "N#1–B#2": -0.99, "B#2–N#5": 0.23, "B#2–N#6": 0.31}, "direction_of_N#1's_move": "57° from the c axis", "isotopes_in_r²SCAN": [{"change": "¹⁵N in place of ¹⁴N at N#1", "wavenumber_cm⁻¹": 1169, "shift_cm⁻¹": -20.9}, {"change": "¹⁰B in place of ¹¹B at B#2", "wavenumber_cm⁻¹": 1199, "shift_cm⁻¹": 9.2}, {"change": "¹⁵N in place of ¹⁴N at N#3", "wavenumber_cm⁻¹": 1183, "shift_cm⁻¹": -7.6}], "by_method_cm⁻¹": {"r²SCAN": 1190, "HSE06": 1258, "PBEsol": 1205, "RPBE": 1169}, "methods'_range_as_%_of_their_mean": 7.4}, {"r²SCAN_wavenumber_cm⁻¹": 1017, "degeneracy": 1, "lies": "13% above the host's phonon bands", "shares_of_its_kinetic_energy": {"B#2": 0.37, "N#4": 0.19, "N#6": 0.12, "N#5": 0.12, "N#1": 0.1, "N#3": 0.04}, "moves_for_a_longest_of_1": {"N#1": "0.38 -0.22 0.12", "B#2": "0.74 -0.42 -0.52", "N#3": "-0.08 0.04 0.28", "N#4": "-0.51 0.29 -0.24", "N#5": "-0.07 0.47 0.16", "N#6": "-0.45 -0.18 0.16"}, "changes_of_bonds_with_those_moves": {"N#1–N#4": 1.07, "N#1–B#2": 0.71, "B#2–N#5": -0.76, "B#2–N#6": -0.78}, "direction_of_B#2's_move": "59° from the c axis", "isotopes_in_r²SCAN": [{"change": "¹⁵N in place of ¹⁴N at N#1", "wavenumber_cm⁻¹": 1014, "shift_cm⁻¹": -3.7}, {"change": "¹⁰B in place of ¹¹B at B#2", "wavenumber_cm⁻¹": 1035, "shift_cm⁻¹": 17.6}]}, {"r²SCAN_wavenumber_cm⁻¹": 593, "degeneracy": 1, "lies": "in the gap between the host's phonon bands, from 577 to 623 cm⁻¹", "motion": "It's mostly a motion of other atoms, with under a tenth of its kinetic energy on N#1 and B#2.", "shares_of_its_kinetic_energy": {"N#6": 0.16, "N#5": 0.12, "Al#8": 0.1, "N#4": 0.09, "B#2": 0.07, "Al#7": 0.06}, "moves_for_a_longest_of_1": {"N#1": "-0.01 0.06 -0.21", "B#2": "0.60 -0.33 0.35", "N#3": "0.01 -0.02 -0.25", "N#4": "-0.41 0.18 0.62", "N#5": "0.85 -0.17 0.03", "N#6": "0.69 -0.73 0.00", "Al#7": "-0.33 0.30 -0.07", "Al#8": "-0.51 0.11 -0.21"}, "changes_of_bonds_with_those_moves": {"N#1–B#2": 0.29, "B#2–N#5": -0.16, "B#2–N#6": -0.16}, "isotopes_in_r²SCAN": [{"change": "¹⁰B in place of ¹¹B at B#2", "wavenumber_cm⁻¹": 595, "shift_cm⁻¹": 2.1}]}], "light_atoms_in_r²SCAN": [{"atom": "N#1", "neighbours_Å": {"N#3": 1.296, "N#4": 1.354, "B#2": 1.475}, "principal_axes": [{"axis": "0.58 -0.33 -0.74", "force_constant_eV/Å²": 65.5, "own_wavenumber_cm⁻¹": 1128, "quartiles_cm⁻¹": [630, 1370, 1370]}, {"axis": "-0.64 0.38 -0.67", "force_constant_eV/Å²": 46.4, "own_wavenumber_cm⁻¹": 949, "quartiles_cm⁻¹": [310, 1190, 1190]}, {"axis": "-0.50 -0.87 -0.01", "force_constant_eV/Å²": 22.1, "own_wavenumber_cm⁻¹": 655, "quartiles_cm⁻¹": [520, 740, 790]}]}, {"atom": "B#2", "neighbours_Å": {"N#5": 1.453, "N#6": 1.453, "N#1": 1.475}, "principal_axes": [{"axis": "-0.50 -0.86 0.00", "force_constant_eV/Å²": 40.6, "own_wavenumber_cm⁻¹": 1002, "quartiles_cm⁻¹": [470, 1190, 1190]}, {"axis": "0.73 -0.42 -0.54", "force_constant_eV/Å²": 38.4, "own_wavenumber_cm⁻¹": 974, "quartiles_cm⁻¹": [700, 1020, 1190]}, {"axis": "0.47 -0.27 0.84", "force_constant_eV/Å²": 16.2, "own_wavenumber_cm⁻¹": 633, "quartiles_cm⁻¹": [520, 590, 760]}]}], "bonds_by_method_Å": {"N#1–N#3": {"r²SCAN": 1.296, "HSE06": 1.271, "PBEsol": 1.303, "RPBE": 1.312}, "mean from B#2 to N#5, N#6 and N#1": {"r²SCAN": 1.46, "HSE06": 1.46, "PBEsol": 1.461, "RPBE": 1.464}}, "host_crystal": {"primitive_cell_Å": ["3.1071 0.0000 0.0000", "-1.5536 2.6908 0.0000", "0.0000 0.0000 4.9789"], "supercell_matrices": {"72 sites": [[-3, -1, -1], [3, 1, -1], [0, -3, 1]]}}, "run_times": ["r²SCAN relaxation, force constants and local modes, in VASP, in the small cell (73 atoms): 2,315 s on 16 vCPUs (AMD EPYC).", "HSE06 relaxation and displacements, in VASP, in the small cell (73 atoms): 903 s on 16 vCPUs (Intel Xeon).", "PBEsol relaxation and displacements, in VASP, in the small cell (73 atoms): 280 s on 16 vCPUs (AMD EPYC).", "RPBE relaxation and displacements, in VASP, in the small cell (73 atoms): 219 s on 16 vCPUs (AMD EPYC).", "r²SCAN single point at another spin, in VASP, in the small cell (73 atoms): 79 s on 16 vCPUs (AMD EPYC)."]}